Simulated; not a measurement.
{"material": "Cmcm LaRh(010) on R-3c TeO₃(12-32)", "family": "metals on semiconductors and insulators", "design": {"substrate": "TeO3", "film": "LaRh", "fit": 1}, "method": "One abrupt interface between two stoichiometric slabs in vacuum, at 0 K, with the film strained to the substrate. Indices are on the axes of each space group's standard setting. Each crystal was relaxed beforehand in r²SCAN+rVV10 in VASP. The learned potential PET-MAD ranked its faces and endings, and with D3 chose the arrangement, and but for magnetic metals and some other magnets set the film's thinning and inner displacements and each slab's far face, which DFT holds as they are. r²SCAN+rVV10 in our DFT code (PAW, 480 eV, dipole correction) relaxed up to 6 Å on each side of the interface, and the same atoms of each slab alone, for up to three pairs of endings. The values are those of the pair with the highest work of separation less the cost of its two cuts, which is the potential's less what the bare slabs gain in DFT. Band edges are those of the unstrained bulk crystals in HSE06, plus any spin–orbit shift from r²SCAN in VASP, lined up by the atoms' potentials in each slab's middle, and followed to the interface along any field there.", "check_against_measurements": {"summary": "The barriers were compared with published measurements on 249 pairs, whatever face was measured and with a pair's two barriers related by its measured gap, and were 0.45 eV off for electrons and 0.53 for holes (root mean square), with the largest misses on wide gaps. Their differences between two substrates under one metal beat predicting none, though for electrons only narrowly without the gaps of over 5 eV, but those between two metals on one substrate didn't: they were 0.44 eV off against 0.38, though 70% of those measured at 0.2 eV or more had the right sign. The works were compared with those of 62 pairs, mostly from liquid drops on ceramics or glass and then raised by 28% (the median by which the solid metals' calculated surface energies exceed their liquids' measured surface tensions), and were 0.76 J/m² too high on average, most of all on nitrides, SiC and diamond, and their differences were worse than predicting none (1.04 against 0.54 J/m²). The dipole is unchecked. Where two metals' barriers were calculated to differ by 0.65 eV or more, the measured difference was typically a third of that, so a ranking of metals is the calculation's, and may not hold in real contacts. The 25 electron barriers that were calculated at 0.6 eV or less, with 1.5 eV or more for holes, were 0.5 eV too low on average. About a fifth of the library was added after this comparison: most of its magnets, ordered alloys and semimetals, every crystal of over 24 atoms, and those with Pr, Nd or a noble gas. Eleven electron barriers with those metals, seven of them Cr's, were then 0.77 eV off, or 0.43 without Cr on BN, which was 2.2 eV too low. Three more were stopped unfinished.", "properties": {"electron barrier": {"bar": "missed, with an error in a change of substrate of 0.63 eV, against a bar of 0.40 and 1.31 for predicting no change", "least_change_taken_as_resolved": "0.65 eV"}, "hole barrier": {"bar": "missed, with an error in a change of substrate of 0.80 eV, against a bar of 0.40 and 1.71 for predicting no change", "least_change_taken_as_resolved": "0.8 eV"}}, "failed": {"a barrier's change between two metals on one substrate": "an error of 0.44 eV, against a bar of 0.40 and 0.38 for predicting no change", "work of separation": "an error in a change of 1.04 J/m², against a bar of 0.45 and 0.54 for predicting no change"}}, "known_limit": "Against measurements of liquid metals on crystals with a gap, this method's works of separation did worse than predicting no change. They are those of ideal, clean faces, and can be many times the measured ones, above all on diamond, SiC and nitrides. Our DFT code often warns that a k-mesh, which is shifted off Γ, lacks the crystal's symmetry. For 107 bulk crystals with that warning, the HSE06 gaps were within 0.1 eV of VASP's. Its effect on the slabs is untested.", "warnings": ["Nothing tests how far the two crystals would react in time, or whether this interface could be grown. Other faces, endings or oxygen contents can give very different values."], "caution": "Some of these results are doubtful; see the notes after them.", "substrate": {"formula": "TeO3", "space_group": "R-3c", "lattice_lengths_A": [4.883, 4.883, 13.041], "face": "(12-32)", "cells_in_the_ending": 1, "outer_planes_before_relaxing": "O, O at 0.6 Å, Te₂O at 1.1 Å, O₂ at 1.5 Å (the cut goes through a plane of O₂, and leaves it partly filled, with O)", "on_the_relaxed_bare_face": "each element's outermost atom lies at a depth of 0.0 Å for O and 1.6 Å for Te", "hse06_gap_eV": 3.15, "r2scan_rvv10_gap_without_spin_orbit_coupling_eV": 2.13, "spin_orbit_coupling_included": true, "bare_ionisation_energy_eV": 10.01, "bare_electron_affinity_eV": 6.86}, "film": {"formula": "LaRh", "space_group": "Cmcm", "lattice_lengths_A": [3.966, 11.513, 4.098], "face": "(010)", "cells_in_the_ending": 1, "outer_planes_before_relaxing": "La, Rh at 0.6 Å, Rh at 2.6 Å", "on_the_relaxed_bare_face": "each element's outermost atom lies at a depth of 0.0 Å for La and 0.6 Å for Rh", "note": "The lattice lengths are the unstrained crystal's, and the bare levels the strained film's.", "bare_work_function_eV": 2.84}, "fit": "7 cells of LaRh(010) on 2 of TeO₃(12-32), with [20-1] along [10-1-2], in 115.6 Å² and 248 atoms; the film is strained by +3.2% and −1.5% in the plane and −1.2% along its normal", "values": {"electron_barrier_eV": -0.31, "hole_barrier_eV": 3.46, "work_of_separation_J_per_m2": 5.29, "shortest_distance_across_A": 2.11, "interface_dipole_eV": -3.71}, "standard_errors": {"electron_barrier_eV": 0.31, "hole_barrier_eV": 0.31, "interface_dipole_eV": 0.31}, "definitions": {"electron_barrier_eV": "The substrate's conduction edge less the Fermi level.", "hole_barrier_eV": "The Fermi level less the substrate's valence edge.", "work_of_separation_J_per_m2": "The energy to part the interface into two relaxed slabs, with the film still strained.", "shortest_distance_across_A": "The shortest distance between an atom of the substrate and one of the film.", "interface_dipole_eV": "How far joining raises the film's levels against the substrate's, from where a common vacuum level puts them.", "standard_errors": "Rough allowances for tied endings, a field in a slab, charge in r²SCAN's bands or a semimetal's gap on the k-mesh. They aren't statistical, and leave out the method's own error."}, "search": ["the learned potential PET-MAD, with D3's dispersion, relaxed 32 placings, and has a work of separation of 4.60 J/m² for this one", "TeO₃ ends, before relaxing and in one cell of its face, in O, O at 0.6 Å, Te₂O at 1.1 Å, O₂ at 1.5 Å (the cut goes through a plane of O₂, and leaves it partly filled, with O)", "LaRh ends, before relaxing and in one cell of its face, in La, Rh at 0.6 Å, Rh at 2.6 Å"], "other_endings": [], "bonding": "shortest distance across 2.11 Å (Rh–O, the film's atom first); contacts within 1.17 times their covalent radii and 0.7 Å of both atoms' shortest: Rh–O 2.6 per nm² at 2.11–2.17 Å, La–O 26.8 per nm² at 2.14–2.89 Å, Rh–Te 0.9 per nm² at 2.50 Å", "structure": {"cell_A": [[-4.192, 8.122, 0.0], [-10.047, -8.122, 0.0], [0.0, 0.0, 43.2]], "symbols": "O O O Te Te O O O O O O Te Te O O O O O O Te Te O O O O O O Te Te O O O O O O Te Te O O O O O O Te Te O O O O O O Te Te O O O O O O Te Te O O O O O O Te Te O O O O O O Te Te O O O O O O Te Te O O O O O O Te Te O O O O O O Te Te O O O O O O Te Te O O O O O O Te Te O O O O O O Te Te O O O O O O Te Te O O O O O O Te Te O O O O O O Te Te O O O O O O Te Te O O O O O O Te Te O O O O O O Te Te O O O O O O Te Te O O O O O O Te Te O O O La Rh Rh La La Rh Rh La La Rh Rh La La Rh Rh La La Rh Rh La La Rh Rh La La Rh Rh La La Rh Rh La La Rh Rh La La Rh Rh La La Rh Rh La La Rh Rh La La Rh Rh La La Rh Rh La", "substrate_atoms": 192, "positions_from_the_learned_potential_A": [[-3.46, 5.2, 6.72], [-9.04, -2.97, 7.6], [-1.68, 1.13, 8.16], [-10.98, -2.75, 8.29], [-4.34, 5.39, 8.29], [-2.86, 1.74, 8.51], [-10.64, -0.86, 8.43], [-12.72, -2.42, 9.21], [-5.79, 0.48, 9.02], [-7.96, -1.19, 9.17], [-4.74, 3.97, 9.54], [-0.48, 0.58, 9.83], [-3.95, 0.47, 9.8], [-10.27, -3.08, 10.06], [-10.14, -5.68, 10.08], [-2.21, 0.54, 10.66], [-2.4, 3.45, 10.72], [-4.58, 1.84, 11.02], [-11.51, -0.84, 11.13], [-4.19, 3.69, 11.38], [-10.68, -4.39, 11.41], [-6.91, 0.09, 11.55], [-3.86, 5.56, 11.66], [-8.89, -4.22, 12.07], [-9.12, -1.49, 12.27], [-11.31, -3.06, 12.63], [-11.05, -5.76, 12.7], [-10.89, -1.21, 12.94], [-4.41, 6.91, 12.94], [-3.62, 3.3, 13.17], [-3.4, 0.63, 13.29], [-12.67, -1.0, 13.61], [-5.76, 1.78, 13.85], [-0.79, 0.15, 14.17], [-4.77, 5.6, 14.29], [-10.47, -6.13, 14.5], [-3.98, 1.99, 14.5], [-10.31, -1.62, 14.72], [-10.1, -4.29, 14.84], [-2.2, 2.2, 15.16], [-12.46, -3.14, 15.4], [-4.56, 3.34, 15.72], [-4.35, 0.68, 15.84], [-4.19, 5.19, 16.06], [-10.68, -2.94, 16.06], [-9.89, -6.55, 16.28], [-3.83, 7.03, 16.4], [-8.9, -2.73, 16.71], [-1.99, 0.05, 16.95], [-11.26, -1.58, 17.27], [-11.04, -4.25, 17.39], [-3.77, 0.26, 17.61], [-0.21, 0.26, 17.61], [-3.62, 4.77, 17.83], [-3.4, 2.1, 17.95], [-5.55, 0.47, 18.26], [-5.76, 3.25, 18.51], [-10.83, -6.51, 18.82], [-7.7, -1.05, 18.94], [-10.47, -4.66, 19.16], [-3.98, 3.46, 19.16], [-10.31, -0.15, 19.38], [-10.1, -2.82, 19.5], [-2.2, 3.66, 19.82], [-12.46, -1.67, 20.06], [-4.56, 4.81, 20.37], [-4.42, 2.17, 20.59], [-4.2, 6.66, 20.69], [-10.67, -1.49, 20.72], [-9.89, -5.0, 20.99], [-6.66, 0.4, 21.06], [-8.89, -1.23, 21.4], [-2.05, 1.56, 21.59], [-11.29, -0.15, 21.99], [-11.07, -2.8, 22.19], [-3.81, 1.75, 22.33], [-10.31, -6.37, 22.2], [-3.57, 6.31, 22.54], [-3.36, 3.56, 22.84], [-5.61, 1.93, 23.09], [-8.63, -3.49, 22.91], [-10.79, -5.21, 23.66], [-0.7, 0.31, 23.49], [-10.31, -3.23, 23.89], [-3.95, 5.04, 23.9], [-3.2, 1.37, 24.4], [-9.76, -1.2, 23.92], [-12.28, -3.06, 24.78], [-12.32, -0.34, 24.34], [-4.32, 6.64, 25.42], [-4.5, 4.1, 25.48], [-6.9, -0.01, 25.2], [-3.75, -0.07, 25.59], [-10.69, -3.87, 27.34], [-1.91, 0.53, 26.84], [-4.62, 2.05, 27.21], [-6.39, -2.92, 6.72], [-6.11, 5.15, 7.6], [-8.8, 1.13, 8.16], [-3.86, -2.75, 8.29], [-7.26, -2.73, 8.29], [-9.98, 1.74, 8.51], [-3.52, -0.86, 8.43], [-5.6, -2.42, 9.21], [-12.91, 0.48, 9.02], [-5.04, 6.93, 9.17], [-7.66, -4.15, 9.54], [-7.6, 0.58, 9.83], [-11.07, 0.47, 9.8], [-7.34, 5.05, 10.06], [-7.21, 2.45, 10.08], [-9.33, 0.54, 10.66], [-9.52, 3.45, 10.72], [-11.7, 1.84, 11.02], [-4.39, -0.84, 11.13], [-7.11, -4.43, 11.38], [-7.75, 3.73, 11.41], [-14.03, 0.09, 11.55], [-6.78, -2.56, 11.66], [-5.97, 3.9, 12.07], [-2.0, -1.49, 12.27], [-4.19, -3.06, 12.63], [-8.12, 2.36, 12.7], [-3.77, -1.21, 12.94], [-7.33, -1.21, 12.94], [-6.54, -4.82, 13.17], [-10.52, 0.63, 13.29], [-5.55, -1.0, 13.61], [-8.69, -6.34, 13.85], [-7.91, 0.15, 14.17], [-7.7, -2.52, 14.29], [-7.54, 1.99, 14.5], [-11.1, 1.99, 14.5], [-3.19, -1.62, 14.72], [-7.18, 3.83, 14.84], [-9.32, 2.2, 15.16], [-5.34, -3.14, 15.4], [-7.49, -4.78, 15.72], [-11.47, 0.68, 15.84], [-7.12, -2.94, 16.06], [-7.75, 5.19, 16.06], [-6.96, 1.57, 16.28], [-6.75, -1.09, 16.4], [-5.97, 5.39, 16.71], [-9.11, 0.05, 16.95], [-4.14, -1.58, 17.27], [-8.12, 3.87, 17.39], [-10.89, 0.26, 17.61], [-7.33, 0.26, 17.61], [-6.54, -3.35, 17.83], [-10.52, 2.1, 17.95], [-12.67, 0.47, 18.26], [-8.69, -4.87, 18.51], [-7.91, 1.62, 18.82], [-4.77, 7.07, 18.94], [-7.54, 3.46, 19.16], [-6.91, -4.66, 19.16], [-3.19, -0.15, 19.38], [-7.18, 5.3, 19.5], [-9.32, 3.66, 19.82], [-5.34, -1.67, 20.06], [-7.49, -3.31, 20.37], [-11.54, 2.14, 20.52], [-7.13, -1.46, 20.69], [-3.55, -1.46, 20.71], [-6.98, 3.16, 21.02], [-9.64, -7.71, 21.02], [-1.77, -1.27, 21.44], [-9.13, 1.46, 21.63], [-4.08, -0.14, 22.06], [-3.98, -2.73, 22.18], [-10.93, 1.71, 22.25], [-7.34, 1.74, 22.21], [-6.53, -1.82, 22.54], [-6.22, -4.61, 22.68], [-8.51, -6.2, 23.03], [-5.76, 4.8, 23.23], [-7.93, 3.0, 23.62], [-7.77, 0.41, 23.6], [-7.54, 4.88, 23.9], [-6.96, -3.23, 23.75], [-10.35, 1.47, 24.26], [-2.76, -1.5, 24.77], [-5.19, -3.13, 24.64], [-5.22, -0.52, 24.35], [-7.5, -1.84, 25.22], [-7.33, -4.32, 25.34], [-9.71, -7.79, 25.06], [-10.55, -0.19, 25.24], [-7.32, 4.21, 25.77], [-8.79, 0.57, 26.2], [-12.32, 0.49, 27.28], [-5.72, 3.23, 36.48], [-5.24, 0.33, 35.9], [-7.34, 4.39, 33.94], [-6.86, 1.49, 33.42], [-7.8, 4.14, 30.16], [-6.61, 1.57, 30.61], [-4.88, 3.35, 28.8], [-5.92, 0.55, 28.18], [-7.99, -0.25, 36.48], [-7.51, -3.15, 35.9], [-9.61, 0.91, 33.94], [-9.13, -1.99, 33.42], [-9.63, 0.83, 30.46], [-9.32, -2.2, 30.25], [-8.88, -0.57, 28.11], [-8.39, -3.33, 27.27], [-10.26, -3.73, 36.48], [-9.78, -6.64, 35.9], [-11.88, -2.57, 33.94], [-11.4, -5.47, 33.42], [-11.93, -2.91, 31.15], [-10.58, -6.55, 31.28], [-10.9, -4.59, 29.35], [-10.09, -7.08, 28.3], [-2.49, 0.91, 36.48], [-6.2, 6.13, 35.9], [-4.11, 2.07, 33.94], [-3.63, -0.83, 33.42], [-3.5, 1.77, 30.6], [-4.3, -1.02, 30.74], [-2.78, -0.3, 28.65], [-5.8, 5.48, 26.98], [-4.76, -2.57, 36.48], [-8.47, 2.65, 35.9], [-6.38, -1.41, 33.94], [-5.9, -4.31, 33.42], [-6.86, -1.56, 30.73], [-6.03, -4.09, 29.49], [-4.72, -2.09, 28.34], [-9.35, 2.98, 26.05], [-11.22, 2.07, 36.48], [-10.74, -0.83, 35.9], [-8.65, -4.89, 33.94], [-12.36, 0.33, 33.42], [-8.41, -4.98, 30.81], [-12.59, 0.0, 30.65], [-11.3, 1.86, 28.53], [-11.56, -1.6, 27.94], [-13.5, -1.41, 36.48], [-2.97, 3.81, 35.9], [-0.87, -0.25, 33.94], [-4.59, 4.97, 33.42], [-5.51, 6.98, 30.77], [-5.22, 4.07, 31.26], [-3.73, 5.66, 29.29], [-2.62, 3.03, 26.37]], "relaxed_positions_A": [[-3.46, 5.2, 6.72], [-9.04, -2.97, 7.6], [-1.68, 1.13, 8.16], [-10.98, -2.75, 8.29], [-4.34, 5.39, 8.29], [-2.86, 1.74, 8.51], [-10.64, -0.86, 8.43], [-12.72, -2.42, 9.21], [-5.79, 0.48, 9.02], [-7.96, -1.19, 9.17], [-4.74, 3.97, 9.54], [-0.48, 0.58, 9.83], [-3.95, 0.47, 9.8], [-10.27, -3.08, 10.06], [-10.14, -5.68, 10.08], [-2.21, 0.54, 10.66], [-2.4, 3.45, 10.72], [-4.58, 1.84, 11.02], [-11.51, -0.84, 11.13], [-4.19, 3.69, 11.38], [-10.68, -4.39, 11.41], [-6.91, 0.09, 11.55], [-3.86, 5.56, 11.66], [-8.89, -4.22, 12.07], [-9.12, -1.49, 12.27], [-11.31, -3.06, 12.63], [-11.05, -5.76, 12.7], [-10.89, -1.21, 12.94], [-4.41, 6.91, 12.94], [-3.62, 3.3, 13.17], [-3.4, 0.63, 13.29], [-12.67, -1.0, 13.61], [-5.76, 1.78, 13.85], [-0.79, 0.15, 14.17], [-4.77, 5.6, 14.29], [-10.47, -6.13, 14.5], [-3.98, 1.99, 14.5], [-10.31, -1.62, 14.72], [-10.1, -4.29, 14.84], [-2.2, 2.2, 15.16], [-12.46, -3.14, 15.4], [-4.56, 3.34, 15.72], [-4.35, 0.68, 15.84], [-4.19, 5.19, 16.06], [-10.68, -2.94, 16.06], [-9.89, -6.55, 16.28], [-3.83, 7.03, 16.4], [-8.9, -2.73, 16.71], [-1.99, 0.05, 16.95], [-11.26, -1.58, 17.27], [-11.04, -4.25, 17.39], [-3.77, 0.26, 17.61], [-0.21, 0.26, 17.61], [-3.62, 4.77, 17.83], [-3.4, 2.1, 17.95], [-5.55, 0.47, 18.26], [-5.76, 3.25, 18.51], [-10.83, -6.51, 18.82], [-7.7, -1.05, 18.94], [-10.47, -4.66, 19.16], [-3.98, 3.46, 19.16], [-10.31, -0.15, 19.38], [-10.1, -2.82, 19.5], [-2.2, 3.66, 19.82], [-12.46, -1.67, 20.06], [-4.56, 4.81, 20.37], [-4.36, 2.2, 20.6], [-4.18, 6.64, 20.77], [-10.69, -1.45, 20.69], [-9.86, -5.03, 20.97], [-6.76, 0.39, 20.99], [-8.91, -1.24, 21.39], [-1.89, 1.55, 21.43], [-11.24, -0.12, 21.93], [-11.2, -2.74, 22.02], [-3.68, 1.63, 22.28], [-10.25, -6.39, 22.24], [-3.71, 6.26, 22.67], [-3.43, 3.58, 23.25], [-5.69, 1.87, 23.0], [-8.75, -3.44, 22.89], [-10.8, -4.97, 23.58], [-0.69, 0.63, 23.75], [-10.42, -3.05, 23.72], [-4.06, 5.06, 24.19], [-2.57, 0.47, 26.8], [-9.24, -1.82, 25.85], [-12.38, -3.21, 25.12], [-12.03, -0.65, 24.51], [-4.51, 6.58, 25.34], [-4.46, 3.88, 25.78], [-6.28, 1.04, 25.02], [-3.75, -0.96, 26.24], [-11.2, -4.92, 27.18], [-2.45, -2.03, 27.37], [-5.67, 1.36, 27.87], [-6.39, -2.92, 6.72], [-6.11, 5.15, 7.6], [-8.8, 1.13, 8.16], [-3.86, -2.75, 8.29], [-7.26, -2.73, 8.29], [-9.98, 1.74, 8.51], [-3.52, -0.86, 8.43], [-5.6, -2.42, 9.21], [-12.91, 0.48, 9.02], [-5.04, 6.93, 9.17], [-7.66, -4.15, 9.54], [-7.6, 0.58, 9.83], [-11.07, 0.47, 9.8], [-7.34, 5.05, 10.06], [-7.21, 2.45, 10.08], [-9.33, 0.54, 10.66], [-9.52, 3.45, 10.72], [-11.7, 1.84, 11.02], [-4.39, -0.84, 11.13], [-7.11, -4.43, 11.38], [-7.75, 3.73, 11.41], [-14.03, 0.09, 11.55], [-6.78, -2.56, 11.66], [-5.97, 3.9, 12.07], [-2.0, -1.49, 12.27], [-4.19, -3.06, 12.63], [-8.12, 2.36, 12.7], [-3.77, -1.21, 12.94], [-7.33, -1.21, 12.94], [-6.54, -4.82, 13.17], [-10.52, 0.63, 13.29], [-5.55, -1.0, 13.61], [-8.69, -6.34, 13.85], [-7.91, 0.15, 14.17], [-7.7, -2.52, 14.29], [-7.54, 1.99, 14.5], [-11.1, 1.99, 14.5], [-3.19, -1.62, 14.72], [-7.18, 3.83, 14.84], [-9.32, 2.2, 15.16], [-5.34, -3.14, 15.4], [-7.49, -4.78, 15.72], [-11.47, 0.68, 15.84], [-7.12, -2.94, 16.06], [-7.75, 5.19, 16.06], [-6.96, 1.57, 16.28], [-6.75, -1.09, 16.4], [-5.97, 5.39, 16.71], [-9.11, 0.05, 16.95], [-4.14, -1.58, 17.27], [-8.12, 3.87, 17.39], [-10.89, 0.26, 17.61], [-7.33, 0.26, 17.61], [-6.54, -3.35, 17.83], [-10.52, 2.1, 17.95], [-12.67, 0.47, 18.26], [-8.69, -4.87, 18.51], [-7.91, 1.62, 18.82], [-4.77, 7.07, 18.94], [-7.54, 3.46, 19.16], [-6.91, -4.66, 19.16], [-3.19, -0.15, 19.38], [-7.18, 5.3, 19.5], [-9.32, 3.66, 19.82], [-5.34, -1.67, 20.06], [-7.49, -3.31, 20.37], [-11.5, 2.22, 20.6], [-7.12, -1.47, 20.69], [-3.56, -1.49, 20.71], [-6.96, 3.07, 20.95], [-9.6, -7.77, 21.11], [-1.79, -1.27, 21.41], [-9.17, 1.57, 21.52], [-4.16, -0.2, 21.94], [-3.9, -2.8, 22.1], [-10.9, 1.72, 22.36], [-7.42, 1.7, 22.18], [-6.51, -1.83, 22.46], [-6.41, -4.56, 23.07], [-8.52, -6.26, 23.06], [-5.78, 4.68, 23.42], [-8.0, 3.05, 23.46], [-7.61, 0.45, 23.66], [-7.58, 4.91, 23.89], [-7.13, -2.94, 23.88], [-10.26, 1.2, 24.01], [-2.93, -1.45, 24.54], [-5.16, -2.95, 24.56], [-4.36, 0.75, 25.0], [-6.45, -0.67, 25.76], [-7.49, -4.56, 25.97], [-9.27, -8.01, 25.23], [-9.99, -0.38, 26.91], [-7.42, 4.11, 25.63], [-8.5, 1.02, 26.97], [-13.01, -0.65, 27.31], [-7.09, 1.78, 36.87], [-6.61, -1.13, 36.29], [-8.7, 2.94, 34.32], [-8.23, 0.04, 33.8], [-8.47, 2.6, 30.93], [-8.01, -0.27, 30.88], [-5.82, 3.09, 30.89], [-6.99, -0.6, 28.04], [-9.36, -1.7, 36.87], [-8.88, -4.61, 36.29], [-10.98, -0.54, 34.32], [-10.5, -3.44, 33.8], [-10.98, -0.58, 31.14], [-10.54, -3.7, 30.57], [-9.67, -1.75, 28.98], [-8.85, -4.47, 27.62], [-11.63, -5.18, 36.87], [-11.15, -8.09, 36.29], [-13.25, -4.02, 34.32], [-12.77, -6.92, 33.8], [-13.01, -4.18, 31.39], [-11.79, -7.62, 31.37], [-11.6, -5.81, 29.12], [-10.9, -8.53, 28.29], [-3.85, -0.54, 36.87], [-7.57, 4.68, 36.29], [-5.47, 0.62, 34.32], [-5.0, -2.28, 33.8], [-4.05, 1.0, 29.41], [-5.62, -1.51, 30.74], [-3.77, -2.02, 29.02], [-6.14, 3.68, 27.42], [-6.13, -4.02, 36.87], [-9.84, 1.2, 36.29], [-7.74, -2.86, 34.32], [-7.27, -5.76, 33.8], [-7.84, -3.04, 31.26], [-7.04, -5.65, 30.29], [-5.75, -3.69, 29.3], [-9.61, 2.72, 25.51], [-12.59, 0.62, 36.87], [-12.11, -2.29, 36.29], [-10.02, -6.34, 34.32], [-13.73, -1.12, 33.8], [-9.56, -6.27, 31.11], [-13.67, -1.08, 30.96], [-12.18, 0.57, 28.9], [-12.44, -2.91, 27.59], [-14.86, -2.86, 36.87], [-4.33, 2.36, 36.29], [-2.24, -1.7, 34.32], [-5.96, 3.52, 33.8], [-6.72, 6.03, 31.25], [-5.75, 0.72, 31.88], [-4.49, 4.96, 29.55], [-2.43, 2.35, 25.28]], "largest_force_eV_per_A": 0.6}, "notes_on_the_results": {"warnings": ["Alone, the slab of TeO₃ has states deep in its gap, as a face that isn't fully reconstructed does. Its bare levels, the dipole and the work may therefore be far from a real surface's, and so may the line-up where the crystals hardly bond.", "The Fermi level has reached r²SCAN's own conduction band, whose carriers hold it back, so the barriers are less sure. The edges are read just behind the relaxed atoms.", "A negative barrier's size isn't reliable, since the edges were corrected after the charge had settled, and the k-mesh misses the band's extremum. It means that there is little or no barrier, and that the other is about the gap.", "The joined cell has rearranged, moving an atom of O in TeO₃ by 3.0 Å and an atom of La in LaRh by 3.5 Å, and another search could end elsewhere.", "The crystals have begun to react or mix, and the values include that. These atoms have lost at least half of their shortest bonds to their own crystal, and are bonded to the other: 6 O of TeO₃ (from Te to La), 2 O of TeO₃ (from Te to Rh), 1 Te of TeO₃ (from O to Rh) and 3 La of LaRh (from Rh to O).", "In the joined cell, through much of the slab of LaRh, some distances between neighbours have changed by about 0.7 Å beyond any strain, so it may no longer have the structure that is named.", "Relaxation hadn't settled in the joined cell (0.60 eV/Å)."]}, "run_times": ["structure search with the learned potential PET-MAD and D3 (248 atoms): 704 s on 16 vCPUs (Intel Xeon).", "r²SCAN+rVV10 potentials and edges of a bulk crystal in our DFT code (8 atoms): 7 s on 16 vCPUs (Intel Xeon).", "HSE06 band edges of a bulk crystal in our DFT code (8 atoms): 11 s on 16 vCPUs (AMD EPYC).", "r²SCAN+rVV10 relaxation of a slab in our DFT code, 4 runs (192 to 248 atoms): 577 to 3,823 s each on 16 vCPUs (Intel Xeon).", "r²SCAN+rVV10 single point of a slab in our DFT code (248 atoms): 966 s on 60 vCPUs (Intel Xeon).", "r²SCAN+rVV10 single point of a slab in our DFT code (192 atoms): 457 s on 16 vCPUs (Intel Xeon).", "r²SCAN+rVV10 relaxation of a slab in our DFT code (56 atoms): 280 s on 16 vCPUs (Intel Xeon).", "r²SCAN+rVV10 single point of a slab in our DFT code (56 atoms): 533 s on 16 vCPUs (Intel Xeon)."]}